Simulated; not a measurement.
{"property": "energy of slip along a plane", "host": "TiN", "host_structure": "rock-salt", "slip": "slip by 1/2[1 -1 0] on (1 1 0)", "condition": "−2% of biaxial strain", "series": ["The slip by 1/2[1 -1 0] on (1 1 0) in rock-salt TiN, by biaxial strain"], "definition": "It's the generalised stacking-fault energy: the excess over the perfect crystal, for each unit of area, as the crystal above a plane slips on that below. Its highest value is the unstable fault energy, and isn't a dislocation's Peierls barrier. On the straight path the atoms and the cell relax only along the normal. Its second half mirrors its first. No atom relaxes along the vector, and the plane keeps its smallest cell, so a lower route may exist. The strain lies in the fault's plane, and the crystal is free along the normal.", "method": "r²SCAN, with plane waves and PAW, in a leaning periodic cell of 30 atoms with no vacuum, and one slip plane in its 23 Å. The learned potential PET-MAD mapped 121 shifts, up to 1.1 Å to either side of the straight path, in the unstrained neutral crystal. It found no route over 4% lower, and r²SCAN's top fell by under 2% when it was shaken and freed sideways. The plane waves faded out smoothly about a cutoff of 510 eV, with Gaussian smearing of 0.2 eV, and energies are taken to zero width. It was relaxed on 11×8×1 k-points, and its energy is on 19×14×2 (generalised). The DFT code's search for lower electronic states ran on each final structure, and included magnetic ones. PBEsol, RPBE and LDA repeated the highest points as single points on r²SCAN's structures, at 480, 480 and 480 eV. The structures were scaled by 0.993 for PBEsol, 1.010 for RPBE and 0.986 for LDA, which brings the pure host to that functional's own volume. There is no spin–orbit coupling, and no vibration or temperature. Neighbours are listed out to 2.58 Å, or to 1.22 times the nearest one's distance if that is more.", "known_errors": "The energy of slip hasn't been checked against measurements. Cells half as long again moved six curves' tops by 0.3% on average. A search on a wider grid, with about four times the points, found no lower unbroken path for any of 20 curves drawn at random. The effect of strain or of carriers hasn't been checked against measurements.", "geometry_r2SCAN": {"vector_in_the_printed_cells_ang": [2.933, 0.0, 0.0], "its_length_ang": 2.933, "gap_between_the_atomic_planes_ang": 1.515}, "straight_path": {"highest_energy_mJ_per_m2": {"r2SCAN": 1559, "PBEsol": 1644, "RPBE": 1292, "LDA": 1763}, "agreement": "The methods agree on the sign. They span 471, or 30% of their mean size.", "its_share_of_the_vector": 0.5, "steepest_slope_r2SCAN_GPa": 26.25, "curve_r2SCAN": {"share_of_the_vector": [0.1, 0.2, 0.3, 0.4, 0.5], "energy_mJ_per_m2": [493, 1152, 1463, 1549, 1559], "restoring_stress_GPa": [26.25, 16.88, 5.89, 1.07, 0.0], "expansion_along_the_normal_ang": [0.08, 0.2, 0.29, 0.34, 0.36], "shortest_distance_across_the_plane_ang": ["N–Ti 2.00", "Ti–N 2.00", "Ti–N 2.01", "N–Ti 2.01", "N–Ti 2.01"]}, "at_the_highest_point_r2SCAN": {"on_the_coarser_mesh_mJ_per_m2": 1590, "nearest_inequivalent_atoms": [{"element": "Ti", "height_ang": -2.46, "neighbours_ang": "2 N at 2.067, 2 N at 2.074, 2 N at 2.112", "bader_charge_e": 1.85}, {"element": "N", "height_ang": 0.99, "neighbours_ang": "1 Ti at 2.008, 2 Ti at 2.067, 2 Ti at 2.074", "bader_charge_e": -1.75}, {"element": "Ti", "height_ang": 1.0, "neighbours_ang": "1 N at 2.008, 2 N at 2.050, 2 N at 2.074", "bader_charge_e": 1.74}, {"element": "N", "height_ang": 2.44, "neighbours_ang": "2 Ti at 2.050, 2 Ti at 2.074, 2 Ti at 2.110", "bader_charge_e": -1.84}, {"element": "Ti", "height_ang": 2.45, "neighbours_ang": "2 N at 2.067, 2 N at 2.074, 2 N at 2.112", "bader_charge_e": 1.85}, {"element": "Ti", "height_ang": 3.95, "neighbours_ang": "2 N at 2.074, 2 N at 2.110, 2 N at 2.117", "bader_charge_e": 1.81}], "cell_ang": [[2.933, 0.0, 0.0], [0.0, 4.148, 0.0], [0.0, -2.074, 23.088]], "atoms_ang": ["Ti 0.000 0.000 0.798", "N 0.000 2.074 0.791", "Ti 1.466 2.074 2.312", "N 1.466 0.000 2.306", "Ti 0.000 0.000 3.807", "N 0.000 2.074 3.819", "Ti 1.466 2.074 5.332", "N 1.466 0.000 5.335", "Ti 0.000 0.000 6.862", "N 0.000 2.074 6.846", "Ti 1.466 2.074 8.366", "N 1.466 0.000 8.379", "Ti 0.000 0.000 9.812", "N 0.000 2.074 9.822", "Ti 0.000 2.074 11.831", "N 0.000 0.000 11.820", "Ti 1.466 0.000 13.276", "N 1.466 2.074 13.263", "Ti 0.000 2.074 14.780", "N 0.000 0.000 14.796", "Ti 1.466 0.000 16.310", "N 1.466 2.074 16.307", "Ti 0.000 2.074 17.835", "N 0.000 0.000 17.823", "Ti 1.466 0.000 19.331", "N 1.466 2.074 19.336", "Ti 0.000 2.074 20.844", "N 0.000 0.000 20.851", "Ti 1.466 0.000 22.365", "N 1.466 2.074 22.365"]}}, "perfect_crystal_r2SCAN": {"space_group": "Fm-3m (225)", "unstrained_cell_to_which_the_indices_refer": {"a_ang": 4.232, "b_ang": 4.232, "c_ang": 4.232, "alpha": 90.0, "beta": 90.0, "gamma": 90.0}, "bulk_modulus_at_fixed_shape_and_sites_GPa": 296, "stress_xx_yy_zz_GPa_tension_positive": [-11.9, -15.0, 0.0], "atoms": [{"element": "Ti", "neighbours_ang": "2 N at 2.074, 4 N at 2.109", "bader_charge_e": 1.82}, {"element": "N", "neighbours_ang": "2 Ti at 2.074, 4 Ti at 2.109", "bader_charge_e": -1.82}]}, "run_times": ["r²SCAN relaxation of the perfect crystal, in the DFT code (2 atoms): 21 s on 8 vCPUs (AMD EPYC).", "a search of paths of slip on the learned potential PET-MAD (18 atoms): 31 s on 16 vCPUs (Intel Xeon).", "r²SCAN single points of the perfect crystal, in the DFT code (30 atoms): 446 s on 8 vCPUs (AMD EPYC).", "r²SCAN relaxations and single points along a slip, in the DFT code, 6 runs (30 atoms): 188 to 348 s each on 16 vCPUs (AMD EPYC).", "PBEsol search for the perfect crystal's volume, in the DFT code (2 atoms): 8 s on 8 vCPUs (AMD EPYC).", "PBEsol single points on r²SCAN's structures, in the DFT code (30 atoms): 153 s on 16 vCPUs (AMD EPYC).", "RPBE search for the perfect crystal's volume, in the DFT code (2 atoms): 6 s on 8 vCPUs (AMD EPYC).", "RPBE single points on r²SCAN's structures, in the DFT code (30 atoms): 147 s on 16 vCPUs (AMD EPYC).", "LDA search for the perfect crystal's volume, in the DFT code (2 atoms): 5 s on 8 vCPUs (AMD EPYC).", "LDA single points on r²SCAN's structures, in the DFT code (30 atoms): 144 s on 16 vCPUs (AMD EPYC)."]}